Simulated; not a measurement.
{"material": "P-3m1 Ge₂Sb₂Te₅(0001) on P-3m1 Pr₂O₃(01-11)", "family": "junctions of semiconductors and insulators", "design": {"substrate": "Pr2O3", "film": "Ge2Sb2Te5", "fit": 1}, "method": "One abrupt interface between two stoichiometric slabs in vacuum, at 0 K, with the film strained to the substrate. Indices are on the axes of each space group's standard setting. Each crystal was relaxed beforehand in r²SCAN+rVV10 in VASP. The learned potential PET-MAD ranked its faces and endings, and with D3 chose the arrangement, and but for magnetic metals and some other magnets set the film's thinning and inner displacements and each slab's far face, which DFT holds as they are. r²SCAN+rVV10 in our DFT code (PAW, 480 eV, dipole correction) relaxed up to 6 Å on each side of the interface, and the same atoms of each slab alone, for up to three pairs of endings. The values are those of the pair with the highest work of separation less the cost of its two cuts, which is the potential's less what the bare slabs gain in DFT. Band edges are those of the unstrained bulk crystals in HSE06, plus any spin–orbit shift from r²SCAN in VASP, lined up by the atoms' potentials in each slab's middle, and followed to the interface along any field there.", "check_against_measurements": {"summary": "The valence offsets were compared with published measurements on 103 pairs, whatever face was measured, and the conduction offsets on 40, many of them derived from measured gaps. They were 0.91 and 0.93 eV off (root mean square). Half of the valence offsets were within 0.38 eV, but 19 missed by over 1 eV, and the worst by 3.9 eV. Sorted afterwards, those with a face that is said to be made neutral by a partly filled plane, or with a warning of a field, did no better than predicting no change, and those with a gap of over 6 eV were about 1.2 eV off. The work and the dipole are unchecked. About a fifth of the library was added after this comparison: most of its magnets, ordered alloys and semimetals, every crystal of over 24 atoms, and those with Pr, Nd or a noble gas.", "properties": {"valence offset": {"bar": "missed, with a mean error in a change of 0.92 eV, against a bar of 0.35 and 1.76 for predicting no change", "least_change_taken_as_resolved": "0.95 eV"}, "conduction offset": {"bar": "missed, with a mean error in a change of 0.70 eV, against a bar of 0.35 and 1.42 for predicting no change", "least_change_taken_as_resolved": "0.95 eV"}}}, "warnings": ["Spin–orbit coupling may close or invert Ge₂Sb₂Te₅'s gap, which these edges don't allow for, so they may be out by a few tenths of an eV.", "The 4f electrons of Pr are held in the core, as for a trivalent atom, by pslibrary's PAW files with an added f projector that was set by agreement with VASP.", "In real Pr₂O₃, 4f levels can lie inside this gap, which may then be narrower by over 1 eV, with a higher valence edge, and neither code has them.", "Ge₂Sb₂Te₅ is a small ordered cell, which stands for a crystal whose mixed atoms are usually disordered. Its gap and band edges may differ from a random one's by a few tenths of an eV.", "Nothing tests how far the two crystals would react in time, or whether this interface could be grown. Other faces, endings or oxygen contents can give very different values."], "substrate": {"formula": "Pr2O3", "space_group": "P-3m1", "lattice_lengths_A": [3.882, 3.882, 6.031], "face": "(01-11)", "cells_in_the_ending": 1, "outer_planes_before_relaxing": "O, PrO at 0.8 Å, Pr at 1.2 Å, O at 1.8 Å", "on_the_relaxed_bare_face": "each element's outermost atom lies at a depth of 0.0 Å for O and 0.7 Å for Pr", "hse06_gap_eV": 5.2, "r2scan_rvv10_gap_without_spin_orbit_coupling_eV": 4.14, "spin_orbit_coupling_included": true, "bare_ionisation_energy_eV": 6.16, "bare_electron_affinity_eV": 0.96}, "film": {"formula": "Ge2Sb2Te5", "space_group": "P-3m1", "lattice_lengths_A": [4.243, 4.243, 17.33], "face": "(0001)", "cells_in_the_ending": 1, "outer_planes_before_relaxing": "Te, Sb at 1.7 Å", "on_the_relaxed_bare_face": "each element's outermost atom lies at a depth of 0.0 Å for Te, 1.7 Å for Sb and 5.4 Å for Ge", "note": "The lattice lengths are the unstrained crystal's, and the bare levels the strained film's.", "hse06_gap_eV": 0.33, "r2scan_rvv10_gap_without_spin_orbit_coupling_eV": 0.37, "spin_orbit_coupling_included": true, "bare_ionisation_energy_eV": 4.61, "bare_electron_affinity_eV": 4.28}, "fit": "7 cells of Ge₂Sb₂Te₅(0001) on 4 of Pr₂O₃(01-11), with [1-100] along [1-213], in 107.2 Å² and 266 atoms; the film is strained by +1.7% and −3.4% in the plane and +1.1% along its normal", "values": {"valence_offset_eV": 1.7, "conduction_offset_eV": -3.17, "work_of_separation_J_per_m2": 0.4, "shortest_distance_across_A": 3.14, "interface_dipole_eV": 0.15, "alignment": "straddling (type I), with the lower conduction edge in Ge₂Sb₂Te₅ and the higher valence edge in Ge₂Sb₂Te₅"}, "standard_errors": {}, "definitions": {"valence_offset_eV": "The film's valence edge less the substrate's.", "conduction_offset_eV": "The film's conduction edge less the substrate's.", "work_of_separation_J_per_m2": "The energy to part the interface into two relaxed slabs, with the film still strained.", "shortest_distance_across_A": "The shortest distance between an atom of the substrate and one of the film.", "interface_dipole_eV": "How far joining raises the film's levels against the substrate's, from where a common vacuum level puts them."}, "search": ["the learned potential PET-MAD, with D3's dispersion, relaxed 32 placings, and has a work of separation of 0.50 J/m² for this one", "Pr₂O₃ ends, before relaxing and in one cell of its face, in O, PrO at 0.8 Å, Pr at 1.2 Å, O at 1.8 Å", "Ge₂Sb₂Te₅ ends, before relaxing and in one cell of its face, in Te, Sb at 1.7 Å", "the potential has no spin, and was given La in place of Pr"], "other_endings": [], "bonding": "shortest distance across 3.14 Å (Te–O, the film's atom first); contacts within 1.17 times their covalent radii and 0.7 Å of both atoms' shortest: Te–Pr 5.6 per nm² at 3.38–3.90 Å", "structure": {"cell_A": [[-1.941, 6.905, 0.0], [-13.586, -6.905, 0.0], [0.0, 0.0, 67.2]], "symbols": "O Pr O Pr O O Pr O Pr O O Pr O Pr O O Pr O Pr O O Pr O Pr O O Pr O Pr O O Pr O Pr O O Pr O Pr O O Pr O Pr O O Pr O Pr O O Pr O Pr O O Pr O Pr O O Pr O Pr O O Pr O Pr O O Pr O Pr O O Pr O Pr O O Pr O Pr O O Pr O Pr O O Pr O Pr O O Pr O Pr O O Pr O Pr O O Pr O Pr O O Pr O Pr O O Pr O Pr O O Pr O Pr O O Pr O Pr O O Pr O Pr O O Pr O Pr O Te Sb Te Ge Te Ge Te Sb Te Te Sb Te Ge Te Ge Te Sb Te Te Sb Te Ge Te Ge Te Sb Te Te Sb Te Ge Te Ge Te Sb Te Te Sb Te Ge Te Ge Te Sb Te Te Sb Te Ge Te Ge Te Sb Te Te Sb Te Ge Te Ge Te Sb Te Te Sb Te Ge Te Ge Te Sb Te Te Sb Te Ge Te Ge Te Sb Te Te Sb Te Ge Te Ge Te Sb Te Te Sb Te Ge Te Ge Te Sb Te Te Sb Te Ge Te Ge Te Sb Te Te Sb Te Ge Te Ge Te Sb Te Te Sb Te Ge Te Ge Te Sb Te", "substrate_atoms": 140, "positions_from_the_learned_potential_A": [[-7.76, -0.99, 6.64], [-5.83, -2.14, 7.25], [-9.7, 2.8, 7.67], [-7.76, 1.03, 7.79], [-5.82, -0.08, 8.47], [-5.82, -2.62, 9.53], [-7.76, -3.79, 10.19], [-7.76, 1.28, 10.38], [-5.82, -0.54, 10.75], [-7.76, -1.67, 11.41], [-9.7, 2.6, 12.54], [-7.76, 1.49, 13.2], [-5.82, -0.36, 13.46], [-7.76, -2.2, 13.71], [-7.76, 3.59, 14.37], [-7.76, 0.96, 15.48], [-5.82, -0.15, 16.14], [-7.76, -1.99, 16.39], [-7.76, 3.07, 16.65], [-9.7, 1.95, 17.31], [-5.82, -0.67, 18.41], [-7.76, -1.79, 19.07], [-7.76, 3.27, 19.33], [-9.7, 1.43, 19.58], [-7.76, 0.32, 20.25], [-7.77, -2.31, 21.37], [-7.77, 3.46, 22.07], [-9.71, 1.64, 22.39], [-7.76, -0.18, 22.61], [-5.82, -1.36, 23.25], [-7.79, 3.0, 24.36], [-9.71, 1.89, 25.09], [-11.62, 0.12, 25.08], [-5.85, -1.77, 25.55], [-7.79, -2.93, 26.11], [-3.88, -0.99, 6.64], [-3.88, 4.77, 7.25], [-5.82, 2.8, 7.67], [-3.88, 1.03, 7.79], [-1.94, -0.08, 8.47], [-3.88, 4.28, 9.53], [-5.82, 3.12, 10.19], [-3.88, 1.28, 10.38], [-1.94, -0.54, 10.75], [-3.88, -1.67, 11.41], [-5.82, 2.6, 12.54], [-3.88, 1.49, 13.2], [-1.94, -0.36, 13.46], [-5.82, 4.7, 13.71], [-3.88, 3.59, 14.37], [-3.88, 0.96, 15.48], [-1.94, -0.15, 16.14], [-5.82, 4.91, 16.39], [-3.88, 3.07, 16.65], [-5.82, 1.95, 17.31], [-1.94, -0.67, 18.41], [-3.88, -1.79, 19.07], [-3.88, 3.27, 19.33], [-5.82, 1.43, 19.58], [-3.88, 0.32, 20.25], [-5.83, 4.59, 21.36], [-3.88, 3.46, 22.04], [-5.84, 1.65, 22.37], [-3.89, -0.18, 22.6], [-3.88, 5.55, 23.2], [-3.89, 2.99, 24.31], [-5.83, 1.92, 25.06], [-7.69, 0.15, 25.06], [-3.9, 5.12, 25.49], [-5.83, 4.0, 26.09], [-1.94, 5.92, 6.64], [-13.59, -2.14, 7.25], [-1.94, 2.8, 7.67], [-13.59, -5.87, 7.79], [-13.59, -0.08, 8.47], [-13.59, -2.62, 9.53], [-1.94, 3.12, 10.19], [-13.59, -5.62, 10.38], [-13.59, -0.54, 10.75], [-1.94, 5.23, 11.41], [-1.94, 2.6, 12.54], [-13.59, -5.42, 13.2], [-13.59, -0.36, 13.46], [-1.94, 4.7, 13.71], [-13.59, -3.31, 14.37], [-13.59, -5.94, 15.48], [-13.59, -0.15, 16.14], [-1.94, 4.91, 16.39], [-13.59, -3.84, 16.65], [-1.94, 1.95, 17.31], [-13.59, -0.67, 18.41], [-1.94, 5.12, 19.07], [-13.59, -3.63, 19.33], [-1.94, 1.43, 19.58], [-13.59, -6.59, 20.25], [-1.93, 4.59, 21.35], [-13.58, -3.45, 22.04], [-1.94, 1.66, 22.36], [-1.94, 6.72, 22.59], [-13.58, -1.37, 23.22], [-13.58, -3.94, 24.31], [-1.96, 1.89, 25.04], [-3.81, 0.14, 25.04], [-13.61, -1.83, 25.5], [-1.95, 3.96, 26.09], [-11.65, -0.99, 6.64], [-9.71, -2.14, 7.25], [-11.64, -4.1, 7.67], [-11.65, 1.03, 7.79], [-9.7, -0.08, 8.47], [-9.7, -2.62, 9.53], [-11.65, -3.79, 10.19], [-11.65, 1.28, 10.38], [-9.7, -0.54, 10.75], [-11.64, -1.67, 11.41], [-11.65, -4.3, 12.54], [-11.65, 1.49, 13.2], [-9.7, -0.36, 13.46], [-11.65, -2.2, 13.71], [-9.7, -3.31, 14.37], [-11.65, 0.96, 15.48], [-9.7, -0.15, 16.14], [-11.65, -1.99, 16.39], [-9.7, -3.84, 16.65], [-11.65, -4.95, 17.31], [-9.7, -0.67, 18.41], [-11.65, -1.79, 19.07], [-9.7, -3.63, 19.33], [-11.65, -5.48, 19.58], [-11.65, 0.32, 20.25], [-11.63, -2.31, 21.36], [-9.7, -3.45, 22.07], [-11.63, -5.26, 22.38], [-11.63, -0.19, 22.61], [-9.7, -1.37, 23.27], [-9.71, -3.95, 24.36], [-11.66, -5.04, 25.06], [-13.57, -6.8, 25.05], [-9.75, -1.83, 25.56], [-11.68, -2.96, 26.11], [-13.51, 1.02, 60.56], [-11.13, 0.38, 58.85], [-9.9, -4.2, 56.81], [-11.69, -5.83, 55.14], [-11.25, 0.43, 53.4], [-9.94, -4.18, 51.67], [-11.73, -5.81, 49.99], [-11.27, 0.44, 47.94], [-10.01, -4.16, 46.23], [-11.65, -5.85, 43.07], [-11.2, 0.41, 41.35], [-9.93, -4.19, 39.3], [-11.69, -5.83, 37.62], [-11.25, 0.43, 35.89], [-9.94, -4.18, 34.15], [-11.75, -5.79, 32.49], [-11.29, 0.51, 30.46], [-10.09, -4.14, 28.69], [-2.14, 0.04, 60.56], [-15.29, -0.6, 58.85], [-14.06, -5.18, 56.81], [-2.26, 0.09, 55.14], [-1.82, 6.34, 53.4], [-0.51, 1.74, 51.67], [-2.3, 0.1, 49.99], [-1.84, 6.35, 47.94], [-0.58, 1.76, 46.23], [-2.22, 0.07, 43.07], [-15.36, -0.58, 41.35], [-0.5, 1.73, 39.3], [-2.26, 0.09, 37.62], [-1.82, 6.34, 35.89], [-0.51, 1.74, 34.15], [-2.34, 0.13, 32.51], [-1.91, 6.44, 30.48], [-0.67, 1.78, 28.63], [-14.62, -2.92, 60.56], [-12.24, -3.56, 58.85], [-12.95, -1.24, 56.81], [-1.15, 4.03, 55.14], [-12.36, -3.52, 53.4], [-12.99, -1.22, 51.67], [-1.19, 4.05, 49.99], [-12.38, -3.51, 47.94], [-13.06, -1.2, 46.23], [-14.7, -2.89, 43.07], [-12.31, -3.54, 41.35], [-12.98, -1.23, 39.3], [-1.15, 4.03, 37.62], [-12.36, -3.52, 35.89], [-12.99, -1.22, 34.15], [-1.27, 4.05, 32.4], [-12.41, -3.49, 30.42], [-13.16, -1.11, 28.81], [-6.3, -0.95, 60.56], [-3.92, -1.59, 58.85], [-4.63, 0.73, 56.81], [-6.42, -0.9, 55.14], [-4.04, -1.55, 53.4], [-4.67, 0.75, 51.67], [-6.46, -0.88, 49.99], [-4.06, -1.54, 47.94], [-4.74, 0.78, 46.23], [-6.38, -0.91, 43.07], [-3.99, -1.56, 41.35], [-4.66, 0.75, 39.3], [-6.42, -0.9, 37.62], [-4.04, -1.55, 35.89], [-4.67, 0.75, 34.15], [-6.54, -0.86, 32.47], [-4.13, -1.51, 30.46], [-4.87, 0.8, 28.56], [-5.19, 3.0, 60.56], [-2.81, 2.36, 58.85], [-3.52, 4.68, 56.81], [-5.31, 3.05, 55.14], [-2.93, 2.4, 53.4], [-3.56, 4.7, 51.67], [-5.35, 3.06, 49.99], [-2.95, 2.41, 47.94], [-3.63, 4.72, 46.23], [-5.27, 3.03, 43.07], [-2.88, 2.38, 41.35], [-3.55, 4.69, 39.3], [-5.31, 3.05, 37.62], [-2.93, 2.4, 35.89], [-3.56, 4.7, 34.15], [-5.42, 3.1, 32.38], [-2.96, 2.39, 30.42], [-3.72, 4.78, 28.86], [-10.46, -1.93, 60.56], [-8.08, -2.58, 58.85], [-8.79, -0.25, 56.81], [-10.58, -1.88, 55.14], [-8.2, -2.53, 53.4], [-8.83, -0.24, 51.67], [-10.62, -1.87, 49.99], [-8.22, -2.52, 47.94], [-8.9, -0.21, 46.23], [-10.54, -1.9, 43.07], [-8.15, -2.55, 41.35], [-8.82, -0.24, 39.3], [-10.58, -1.88, 37.62], [-8.2, -2.53, 35.89], [-8.83, -0.24, 34.15], [-10.7, -1.86, 32.45], [-8.26, -2.51, 30.44], [-9.03, -0.13, 28.65], [-9.35, 2.01, 60.56], [-6.97, 1.37, 58.85], [-7.68, 3.69, 56.81], [-9.47, 2.06, 55.14], [-7.09, 1.41, 53.4], [-7.72, 3.71, 51.67], [-9.51, 2.08, 49.99], [-7.11, 1.42, 47.94], [-7.79, 3.73, 46.23], [-9.43, 2.04, 43.07], [-7.04, 1.39, 41.35], [-7.71, 3.7, 39.3], [-9.47, 2.06, 37.62], [-7.09, 1.41, 35.89], [-7.72, 3.71, 34.15], [-9.55, 2.12, 32.43], [-7.09, 1.41, 30.41], [-7.86, 3.77, 28.8]], "relaxed_positions_A": [[-7.76, -0.99, 6.64], [-5.83, -2.14, 7.25], [-9.7, 2.8, 7.67], [-7.76, 1.03, 7.79], [-5.82, -0.08, 8.47], [-5.82, -2.62, 9.53], [-7.76, -3.79, 10.19], [-7.76, 1.28, 10.38], [-5.82, -0.54, 10.75], [-7.76, -1.67, 11.41], [-9.7, 2.6, 12.54], [-7.76, 1.49, 13.2], [-5.82, -0.36, 13.46], [-7.76, -2.2, 13.71], [-7.76, 3.59, 14.37], [-7.76, 0.96, 15.48], [-5.82, -0.15, 16.14], [-7.76, -1.99, 16.39], [-7.76, 3.07, 16.65], [-9.7, 1.95, 17.31], [-5.82, -0.67, 18.41], [-7.76, -1.79, 19.07], [-7.76, 3.27, 19.33], [-9.7, 1.43, 19.58], [-7.76, 0.32, 20.25], [-7.76, -2.34, 21.34], [-7.76, 3.46, 22.02], [-9.7, 1.62, 22.37], [-7.76, -0.23, 22.55], [-5.82, -1.37, 23.2], [-7.77, 2.97, 24.29], [-9.71, 1.84, 24.96], [-11.63, 0.09, 25.06], [-5.83, -1.88, 25.45], [-7.77, -3.02, 26.14], [-3.88, -0.99, 6.64], [-3.88, 4.77, 7.25], [-5.82, 2.8, 7.67], [-3.88, 1.03, 7.79], [-1.94, -0.08, 8.47], [-3.88, 4.28, 9.53], [-5.82, 3.12, 10.19], [-3.88, 1.28, 10.38], [-1.94, -0.54, 10.75], [-3.88, -1.67, 11.41], [-5.82, 2.6, 12.54], [-3.88, 1.49, 13.2], [-1.94, -0.36, 13.46], [-5.82, 4.7, 13.71], [-3.88, 3.59, 14.37], [-3.88, 0.96, 15.48], [-1.94, -0.15, 16.14], [-5.82, 4.91, 16.39], [-3.88, 3.07, 16.65], [-5.82, 1.95, 17.31], [-1.94, -0.67, 18.41], [-3.88, -1.79, 19.07], [-3.88, 3.27, 19.33], [-5.82, 1.43, 19.58], [-3.88, 0.32, 20.25], [-5.83, 4.56, 21.34], [-3.88, 3.45, 22.0], [-5.83, 1.62, 22.35], [-3.88, -0.23, 22.55], [-3.88, 5.53, 23.17], [-3.88, 2.95, 24.26], [-5.83, 1.85, 24.96], [-7.72, 0.1, 25.06], [-3.89, 5.0, 25.42], [-5.83, 3.89, 26.13], [-1.94, 5.92, 6.64], [-13.59, -2.14, 7.25], [-1.94, 2.8, 7.67], [-13.59, -5.87, 7.79], [-13.59, -0.08, 8.47], [-13.59, -2.62, 9.53], [-1.94, 3.12, 10.19], [-13.59, -5.62, 10.38], [-13.59, -0.54, 10.75], [-1.94, 5.23, 11.41], [-1.94, 2.6, 12.54], [-13.59, -5.42, 13.2], [-13.59, -0.36, 13.46], [-1.94, 4.7, 13.71], [-13.59, -3.31, 14.37], [-13.59, -5.94, 15.48], [-13.59, -0.15, 16.14], [-1.94, 4.91, 16.39], [-13.59, -3.84, 16.65], [-1.94, 1.95, 17.31], [-13.59, -0.67, 18.41], [-1.94, 5.12, 19.07], [-13.59, -3.63, 19.33], [-1.94, 1.43, 19.58], [-13.59, -6.59, 20.25], [-1.93, 4.56, 21.34], [-13.58, -3.45, 22.01], [-1.94, 1.62, 22.35], [-1.94, 6.67, 22.55], [-13.58, -1.38, 23.19], [-13.59, -3.97, 24.27], [-1.95, 1.83, 24.94], [-3.85, 0.08, 25.05], [-13.61, -1.92, 25.45], [-1.95, 3.87, 26.12], [-11.65, -0.99, 6.64], [-9.71, -2.14, 7.25], [-11.64, -4.1, 7.67], [-11.65, 1.03, 7.79], [-9.7, -0.08, 8.47], [-9.7, -2.62, 9.53], [-11.65, -3.79, 10.19], [-11.65, 1.28, 10.38], [-9.7, -0.54, 10.75], [-11.64, -1.67, 11.41], [-11.65, -4.3, 12.54], [-11.65, 1.49, 13.2], [-9.7, -0.36, 13.46], [-11.65, -2.2, 13.71], [-9.7, -3.31, 14.37], [-11.65, 0.96, 15.48], [-9.7, -0.15, 16.14], [-11.65, -1.99, 16.39], [-9.7, -3.84, 16.65], [-11.65, -4.95, 17.31], [-9.7, -0.67, 18.41], [-11.65, -1.79, 19.07], [-9.7, -3.63, 19.33], [-11.65, -5.48, 19.58], [-11.65, 0.32, 20.25], [-11.64, -2.35, 21.34], [-9.7, -3.45, 22.03], [-11.64, -5.29, 22.37], [-11.64, -0.24, 22.56], [-9.7, -1.38, 23.22], [-9.71, -3.95, 24.29], [-11.65, -5.08, 24.94], [-13.58, -6.84, 25.05], [-9.73, -1.9, 25.47], [-11.66, -3.04, 26.14], [-13.53, 1.02, 60.53], [-11.15, 0.38, 58.82], [-9.92, -4.2, 56.78], [-11.71, -5.83, 55.11], [-11.27, 0.43, 53.38], [-9.96, -4.18, 51.64], [-11.75, -5.81, 49.97], [-11.29, 0.44, 47.92], [-10.03, -4.16, 46.2], [-11.67, -5.85, 43.04], [-11.22, 0.41, 41.32], [-9.95, -4.19, 39.27], [-11.71, -5.83, 37.59], [-11.27, 0.43, 35.86], [-9.96, -4.18, 34.12], [-11.78, -5.78, 32.46], [-11.31, 0.53, 30.4], [-10.11, -4.1, 28.65], [-2.16, 0.04, 60.53], [-15.31, -0.6, 58.82], [-14.08, -5.18, 56.78], [-2.28, 0.09, 55.11], [-1.84, 6.34, 53.38], [-0.53, 1.74, 51.64], [-2.32, 0.1, 49.97], [-1.86, 6.35, 47.92], [-0.6, 1.76, 46.2], [-2.24, 0.07, 43.04], [-15.38, -0.58, 41.32], [-0.52, 1.73, 39.27], [-2.28, 0.09, 37.59], [-1.84, 6.34, 35.86], [-0.53, 1.74, 34.12], [-2.37, 0.14, 32.47], [-1.94, 6.44, 30.42], [-0.69, 1.82, 28.63], [-14.64, -2.92, 60.53], [-12.26, -3.56, 58.82], [-12.97, -1.24, 56.78], [-1.17, 4.03, 55.11], [-12.38, -3.52, 53.38], [-13.01, -1.22, 51.64], [-1.21, 4.05, 49.97], [-12.4, -3.51, 47.92], [-13.08, -1.2, 46.2], [-14.72, -2.89, 43.04], [-12.33, -3.54, 41.32], [-13.0, -1.23, 39.27], [-1.17, 4.03, 37.59], [-12.38, -3.52, 35.86], [-13.01, -1.22, 34.12], [-1.28, 4.07, 32.41], [-12.42, -3.47, 30.39], [-13.19, -1.09, 28.76], [-6.32, -0.95, 60.53], [-3.94, -1.59, 58.82], [-4.65, 0.73, 56.78], [-6.44, -0.9, 55.11], [-4.06, -1.55, 53.38], [-4.69, 0.75, 51.64], [-6.48, -0.88, 49.97], [-4.08, -1.54, 47.92], [-4.76, 0.78, 46.2], [-6.4, -0.91, 43.04], [-4.01, -1.56, 41.32], [-4.68, 0.75, 39.27], [-6.44, -0.9, 37.59], [-4.06, -1.55, 35.86], [-4.69, 0.75, 34.12], [-6.55, -0.85, 32.46], [-4.16, -1.52, 30.41], [-4.88, 0.82, 28.6], [-5.21, 3.0, 60.53], [-2.83, 2.36, 58.82], [-3.54, 4.68, 56.78], [-5.33, 3.05, 55.11], [-2.95, 2.4, 53.38], [-3.58, 4.7, 51.64], [-5.37, 3.06, 49.97], [-2.97, 2.41, 47.92], [-3.65, 4.72, 46.2], [-5.29, 3.03, 43.04], [-2.9, 2.38, 41.32], [-3.57, 4.69, 39.27], [-5.33, 3.05, 37.59], [-2.95, 2.4, 35.86], [-3.58, 4.7, 34.12], [-5.44, 3.09, 32.4], [-2.99, 2.42, 30.4], [-3.75, 4.79, 28.79], [-10.48, -1.93, 60.53], [-8.1, -2.58, 58.82], [-8.81, -0.25, 56.78], [-10.6, -1.88, 55.11], [-8.22, -2.53, 53.38], [-8.85, -0.24, 51.64], [-10.64, -1.87, 49.97], [-8.24, -2.52, 47.92], [-8.92, -0.21, 46.2], [-10.56, -1.9, 43.04], [-8.17, -2.55, 41.32], [-8.84, -0.24, 39.27], [-10.6, -1.88, 37.59], [-8.22, -2.53, 35.86], [-8.85, -0.24, 34.12], [-10.71, -1.85, 32.44], [-8.29, -2.51, 30.39], [-9.04, -0.13, 28.63], [-9.37, 2.01, 60.53], [-6.99, 1.37, 58.82], [-7.7, 3.69, 56.78], [-9.49, 2.06, 55.11], [-7.11, 1.41, 53.38], [-7.74, 3.71, 51.64], [-9.53, 2.08, 49.97], [-7.13, 1.42, 47.92], [-7.81, 3.73, 46.2], [-9.45, 2.04, 43.04], [-7.06, 1.39, 41.32], [-7.73, 3.7, 39.27], [-9.49, 2.06, 37.59], [-7.11, 1.41, 35.86], [-7.74, 3.71, 34.12], [-9.58, 2.12, 32.42], [-7.13, 1.45, 30.39], [-7.9, 3.79, 28.72]], "largest_force_eV_per_A": 0.026}, "run_times": ["structure search with the learned potential PET-MAD and D3 (266 atoms): 452 s on 16 vCPUs (AMD EPYC).", "r²SCAN+rVV10 potentials and edges of a bulk crystal in our DFT code, 2 runs (5 to 9 atoms): 9 to 10 s each on 16 vCPUs (AMD EPYC, Intel Xeon).", "HSE06 band edges of a bulk crystal in our DFT code (5 atoms): 28 s on 16 vCPUs (Intel Xeon).", "HSE06 band edges of a bulk crystal in our DFT code (9 atoms): 17 s on 16 vCPUs (AMD EPYC).", "r²SCAN+rVV10 relaxation of a slab in our DFT code (266 atoms): 2,340 s on 60 vCPUs (Intel Xeon).", "r²SCAN+rVV10 single point of a slab in our DFT code (266 atoms): 903 s on 60 vCPUs (Intel Xeon).", "r²SCAN+rVV10 relaxation of a slab in our DFT code, 2 runs (126 to 140 atoms): 161 to 258 s each on 16 vCPUs (Intel Xeon).", "r²SCAN+rVV10 single point of a slab in our DFT code, 2 runs (126 to 140 atoms): 163 to 342 s each on 16 vCPUs (Intel Xeon).", "r²SCAN+rVV10 relaxation of a slab in our DFT code, with no result as it stopped with an error, 2 runs: 598 to 1,459 s each on 16 vCPUs (AMD EPYC, Intel Xeon)."]}